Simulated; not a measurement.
{"series": "Local modes of an interstitial H paired with another defect, in monoclinic ZrO₂", "what_changes": "the partner, with the pair's charge", "about": "These values are gathered from the members' own records, and the series may have further members that aren't given here. A pair of members is compared in the methods that have both. The methods disagree on it if two put it in opposite orders, each by more than any stated margin, and it's otherwise too close to tell if one is within that margin. Signs are counted likewise. A percentage is null where the mean size is within the margin. Agreement between methods doesn't show that they're right.", "quantities": [{"quantity": "the harmonic wavenumber of the highest local vibrational mode of the defect's light atoms and their neighbours, in cm⁻¹", "methods_and_checks": ["Plane-wave PAW DFT in VASP, by finite displacements, in cells of 64 to 224 sites. Each method relaxes the defect itself, on one fixed lattice. A mode counts as local only outside the host's phonon bands, so a defect with none may still vibrate faster than one whose mode lies in a gap between them. Another method's value is for the mode that is highest in r²SCAN, though it may not be that method's own highest. It's r²SCAN's value times their ratio, which may be from a smaller cell or fewer k-points. A small v is a vacancy. For modes of H, r²SCAN passed a check against 43 measured lines, mostly stretches, in Si, Ge, III–V and II–VI compounds and oxides. Taking the anharmonic fundamental where one is given, it was 3.3% off on average and 12% at worst, and its changes between defects in one host were 15% off, with the right sign in all 61 that were over 3%. Ten of those stretches have only a harmonic value, which was 5% too high on average. With the same anharmonic shifts, HSE06 was about 4% off (mostly too high), PBEsol 6% (mostly too low) and RPBE 3%."], "members": [{"member": "v_O–H_i(+1)", "note": "In r²SCAN it lies 64% above the host's phonon bands. The light atom with the largest share is H (98%), which is nearest to Zr at 2.13 Å and Zr at 2.18 Å. The H is substitutional.", "r²SCAN": 1319.0, "HSE06": 1318.0, "PBEsol": 1281.0, "RPBE": 1319.0}, {"member": "v_O–H_i(-1)", "note": "In r²SCAN it lies 79% above the host's phonon bands. The light atom with the largest share is H (98%), which is nearest to Zr at 1.99 Å and Zr at 2.14 Å. Its form may be metastable in r²SCAN.", "r²SCAN": 1447.0, "PBEsol": 1385.0}, {"member": "v_O–H_i(0)", "note": "In r²SCAN it lies 72% above the host's phonon bands. The light atom with the largest share is H (99%), which is nearest to Zr at 2.11 Å and Zr at 2.12 Å. The H is substitutional.", "r²SCAN": 1385.0, "HSE06": 1386.0, "PBEsol": 1342.0, "RPBE": 1386.0}, {"member": "v_Zr–H_i(-3)", "note": "In r²SCAN it lies 316% above the host's phonon bands. The light atom with the largest share is H (94%), which is nearest to O at 0.98 Å. Its form may be metastable in r²SCAN.", "r²SCAN": 3353.0, "HSE06": 3486.0, "PBEsol": 3029.0, "RPBE": 3182.0}, {"member": "H_i–H_i(0)", "note": "In r²SCAN it lies 428% above the host's phonon bands. The light atom with the largest share is H (51%), which is nearest to H at 0.74 Å and Zr at 2.12 Å.", "r²SCAN": 4257.0, "HSE06": 4275.0, "PBEsol": 3944.0, "RPBE": 4179.0}, {"member": "C_O–H_i(+1)", "note": "In r²SCAN it lies 285% above the host's phonon bands. The light atom with the largest share is H (93%), which is nearest to C at 1.09 Å and Zr at 2.34 Å.", "r²SCAN": 3101.0, "HSE06": 3110.0, "PBEsol": 2961.0, "RPBE": 3059.0}, {"member": "C_O–H_i(+3)", "note": "In r²SCAN it lies 285% above the host's phonon bands. The light atom with the largest share is H (93%), which is nearest to C at 1.09 Å and Zr at 2.42 Å.", "r²SCAN": 3104.0, "HSE06": 3123.0, "PBEsol": 2972.0, "RPBE": 3063.0}, {"member": "C_O–H_i(-1)", "note": "In r²SCAN it lies 269% above the host's phonon bands. The light atom with the largest share is H (92%), which is nearest to C at 1.10 Å and Zr at 2.22 Å. Its form may be metastable in r²SCAN.", "r²SCAN": 2979.0, "HSE06": 2993.0, "PBEsol": 2831.0, "RPBE": 2910.0}, {"member": "N_O–H_i(+2)", "note": "In r²SCAN it lies 321% above the host's phonon bands. The light atom with the largest share is H (93%), which is nearest to N at 1.02 Å.", "r²SCAN": 3391.0, "HSE06": 3440.0, "PBEsol": 3230.0, "RPBE": 3331.0}, {"member": "N_O–H_i(0)", "note": "In r²SCAN it lies 320% above the host's phonon bands. The light atom with the largest share is H (94%), which is nearest to N at 1.02 Å and Zr at 2.39 Å.", "r²SCAN": 3383.0, "HSE06": 3412.0, "PBEsol": 3240.0, "RPBE": 3338.0}, {"member": "H_i–O_i(+1)", "note": "In r²SCAN it lies 341% above the host's phonon bands. The light atom with the largest share is H (94%), which is nearest to O at 0.97 Å and Zr at 2.42 Å.", "r²SCAN": 3557.0, "HSE06": 3619.0, "PBEsol": 3327.0, "RPBE": 3491.0}, {"member": "H_i–O_i(-1)", "note": "In r²SCAN it lies 353% above the host's phonon bands. The light atom with the largest share is H (94%), which is nearest to O at 0.96 Å and Zr at 2.51 Å.", "r²SCAN": 3651.0, "HSE06": 3736.0, "PBEsol": 3450.0, "RPBE": 3547.0}, {"member": "F_O–H_i(0)", "note": "In r²SCAN it lies 71% above the host's phonon bands. The light atom with the largest share is H (97%), which is nearest to Zr at 2.01 Å and Zr at 2.07 Å.", "r²SCAN": 1378.0, "RPBE": 1375.0}, {"member": "F_i–H_i(+1)", "note": "In r²SCAN it lies 344% above the host's phonon bands. The light atom with the largest share is H (94%), which is nearest to O at 0.97 Å and Zr at 2.42 Å.", "r²SCAN": 3581.0, "HSE06": 3640.0, "PBEsol": 3346.0, "RPBE": 3521.0}, {"member": "F_i–H_i(0)", "note": "In r²SCAN it lies 347% above the host's phonon bands. The light atom with the largest share is H (94%), which is nearest to O at 0.97 Å and Zr at 2.43 Å. Its form may be metastable in r²SCAN.", "r²SCAN": 3603.0, "HSE06": 3670.0, "PBEsol": 3360.0, "RPBE": 3529.0}, {"member": "Mg_Zr–H_i(-1)", "note": "In r²SCAN it lies 303% above the host's phonon bands. The light atom with the largest share is H (94%), which is nearest to O at 0.99 Å and Mg at 2.11 Å.", "r²SCAN": 3249.0, "HSE06": 3403.0, "PBEsol": 2921.0, "RPBE": 3117.0}, {"member": "Al_Zr–H_i(-2)", "note": "In r²SCAN it lies 84% above the host's phonon bands. The light atom with the largest share is H (98%), which is nearest to Zr at 1.96 Å and O at 2.13 Å.", "r²SCAN": 1486.0, "PBEsol": 1447.0, "RPBE": 1470.0}, {"member": "Al_Zr–H_i(0)", "note": "In r²SCAN it lies 352% above the host's phonon bands. The light atom with the largest share is H (94%), which is nearest to O at 0.97 Å.", "r²SCAN": 3644.0, "HSE06": 3721.0, "PBEsol": 3474.0, "RPBE": 3552.0}, {"member": "Si_Zr–H_i(+1)", "note": "In r²SCAN it lies 305% above the host's phonon bands. The light atom with the largest share is H (94%), which is nearest to O at 0.99 Å.", "r²SCAN": 3266.0, "HSE06": 3362.0, "PBEsol": 3038.0, "RPBE": 3172.0}, {"member": "Si_Zr–H_i(-1)", "note": "In r²SCAN it lies 235% above the host's phonon bands. The light atom with the largest share is H (97%), which is nearest to Si at 1.40 Å.", "r²SCAN": 2700.0, "HSE06": 2696.0, "PBEsol": 2562.0, "RPBE": 2654.0}, {"member": "Cl_O–H_i(+2)", "note": "In r²SCAN it lies 342% above the host's phonon bands. The light atom with the largest share is H (94%), which is nearest to O at 0.97 Å and Zr at 2.46 Å.", "r²SCAN": 3565.0, "HSE06": 3620.0, "PBEsol": 3341.0, "RPBE": 3491.0}, {"member": "Cl_O–H_i(-1)", "note": "In r²SCAN it lies 91% above the host's phonon bands. The light atom with the largest share is H (98%), which is nearest to Zr at 1.94 Å and Zr at 2.10 Å.", "r²SCAN": 1543.0, "HSE06": 1558.0, "PBEsol": 1497.0, "RPBE": 1537.0}, {"member": "Cl_O–H_i(0)", "note": "In r²SCAN it lies 89% above the host's phonon bands. The light atom with the largest share is H (98%), which is nearest to Zr at 1.95 Å and Zr at 2.13 Å.", "r²SCAN": 1525.0, "HSE06": 1530.0, "PBEsol": 1477.0, "RPBE": 1519.0}, {"member": "Ca_Zr–H_i(-1)", "note": "In r²SCAN it lies 299% above the host's phonon bands. The light atom with the largest share is H (94%), which is nearest to O at 0.99 Å and Ca at 2.19 Å.", "r²SCAN": 3216.0, "HSE06": 3360.0, "PBEsol": 2872.0, "RPBE": 3094.0}, {"member": "Sc_Zr–H_i(0)", "note": "In r²SCAN it lies 322% above the host's phonon bands. The light atom with the largest share is H (94%), which is nearest to O at 0.98 Å and Sc at 2.26 Å.", "r²SCAN": 3402.0, "HSE06": 3475.0, "PBEsol": 3103.0, "RPBE": 3343.0}, {"member": "Sr_Zr–H_i(-1)", "note": "In r²SCAN it lies 327% above the host's phonon bands. The light atom with the largest share is H (94%), which is nearest to O at 0.98 Å and Zr at 2.29 Å. Its form may be metastable in r²SCAN.", "r²SCAN": 3442.0, "HSE06": 3554.0, "PBEsol": 3189.0, "RPBE": 3290.0}, {"member": "Y_Zr–H_i(0)", "note": "In r²SCAN it lies 340% above the host's phonon bands. The light atom with the largest share is H (94%), which is nearest to O at 0.97 Å and Zr at 2.37 Å.", "r²SCAN": 3547.0, "HSE06": 3609.0, "PBEsol": 3315.0, "RPBE": 3478.0}, {"member": "Nb_Zr–H_i(+1)", "note": "In r²SCAN it lies 331% above the host's phonon bands. The light atom with the largest share is H (94%), which is nearest to O at 0.98 Å and Nb at 2.36 Å.", "r²SCAN": 3479.0, "HSE06": 3546.0, "PBEsol": 3255.0, "RPBE": 3401.0}, {"member": "Nb_Zr–H_i(-1)", "note": "In r²SCAN it lies 115% above the host's phonon bands. The light atom with the largest share is H (98%), which is nearest to Nb at 1.78 Å and O at 2.14 Å.", "r²SCAN": 1732.0, "HSE06": 1747.0, "PBEsol": 1622.0, "RPBE": 1671.0}, {"member": "Nb_Zr–H_i(0)", "note": "In r²SCAN it lies 136% above the host's phonon bands. The light atom with the largest share is H (99%), which is nearest to Nb at 1.72 Å and O at 2.12 Å.", "r²SCAN": 1903.0, "HSE06": 1968.0, "PBEsol": 1773.0, "RPBE": 1824.0}, {"member": "La_Zr–H_i(-2)", "note": "In r²SCAN it lies 62% above the host's phonon bands. The light atom with the largest share is H (97%), which is nearest to Zr at 2.07 Å and Zr at 2.10 Å.", "r²SCAN": 1307.0, "HSE06": 1318.0, "PBEsol": 1245.0, "RPBE": 1296.0}, {"member": "La_Zr–H_i(0)", "note": "In r²SCAN it lies 321% above the host's phonon bands. The light atom with the largest share is H (94%), which is nearest to O at 0.98 Å and Zr at 2.29 Å. Its form may be metastable in r²SCAN.", "r²SCAN": 3391.0, "HSE06": 3517.0, "PBEsol": 3130.0, "RPBE": 3239.0}, {"member": "Hf_Zr–H_i(+1)", "note": "In r²SCAN it lies 335% above the host's phonon bands. The light atom with the largest share is H (94%), which is nearest to O at 0.98 Å and Hf at 2.37 Å.", "r²SCAN": 3511.0, "HSE06": 3573.0, "PBEsol": 3285.0, "RPBE": 3444.0}, {"member": "Hf_Zr–H_i(-1)", "note": "In r²SCAN it lies 79% above the host's phonon bands. The light atom with the largest share is H (98%), which is nearest to Zr at 2.01 Å and Zr at 2.01 Å.", "r²SCAN": 1443.0, "HSE06": 1430.0, "RPBE": 1427.0}, {"member": "Ta_Zr–H_i(-1)", "note": "In r²SCAN it lies 115% above the host's phonon bands. The light atom with the largest share is H (99%), which is nearest to Ta at 1.79 Å and O at 2.14 Å.", "r²SCAN": 1731.0, "HSE06": 1725.0, "PBEsol": 1658.0, "RPBE": 1695.0}, {"member": "Ta_Zr–H_i(0)", "note": "In r²SCAN it lies 134% above the host's phonon bands. The light atom with the largest share is H (99%), which is nearest to Ta at 1.75 Å and O at 2.14 Å.", "r²SCAN": 1883.0, "HSE06": 1909.0, "PBEsol": 1730.0, "RPBE": 1791.0}], "agreement": {"margin": 10.0, "all methods": {"on_each_member's_sign": {"agree": 36, "disagree": 0}, "on_each_pair's_order": {"agree": 598, "disagree": 18, "too_close_to_tell": 12}}, "RPBE against r²SCAN": {"on_each_member's_sign": {"agree": 35, "disagree": 0}, "on_each_pair's_order": {"agree": 580, "disagree": 3, "too_close_to_tell": 12}, "mean_difference": -64.9, "mean_absolute_difference_as_percent_of_the_mean_size": 2.3, "mean_absolute_difference_in_changes_between_members_as_percent_of_their_mean_size": 5.0}, "PBEsol against r²SCAN": {"on_each_member's_sign": {"agree": 34, "disagree": 0}, "on_each_pair's_order": {"agree": 542, "disagree": 9, "too_close_to_tell": 10}, "mean_difference": -176.0, "mean_absolute_difference_as_percent_of_the_mean_size": 6.3, "mean_absolute_difference_in_changes_between_members_as_percent_of_their_mean_size": 10.8}, "HSE06 against r²SCAN": {"on_each_member's_sign": {"agree": 33, "disagree": 0}, "on_each_pair's_order": {"agree": 511, "disagree": 5, "too_close_to_tell": 12}, "mean_difference": 51.1, "mean_absolute_difference_as_percent_of_the_mean_size": 1.8, "mean_absolute_difference_in_changes_between_members_as_percent_of_their_mean_size": 5.4}}}]}